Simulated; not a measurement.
{"series": "Core-level shifts of B in hafnon, HfSiO₄", "what_changes": "its site, its partner and the charge", "about": "These values are gathered from the members' own records, and the series may have further members that aren't given here. A pair of members is compared in the methods that have both. The methods disagree on it if two put it in opposite orders, each by more than any stated margin, and it's otherwise too close to tell if one is within that margin. Signs are counted likewise. A percentage is null where the mean size is within the margin. Agreement between methods doesn't show that they're right.", "quantities": [{"quantity": "its B 1s shift, against the line of B_Si(-1) in the same crystal, in eV", "methods_and_checks": ["Each is a ΔSCF shift in VASP, with a whole core hole, on r²SCAN's structure in a cell of 180 sites, and is positive for a higher binding energy. A small v is a vacancy. This method missed its lab check: r²SCAN's shifts of hosts' atoms were a mean 56% off those measured for the same bonds at surfaces, at interfaces and in films, mostly too large at charged defects and too small at neutral ones, and its shifts of guests were 89% off. That of Si–H in silicon had the wrong sign, and no metal's line was checked. In our test on one pair of gas molecules, the frozen core of this PAW file for B made the B 1s shift 7% larger than all-electron ΔSCF's in PySCF."], "members": [{"member": "B_Si–F_O(0)", "note": "The B has 3 O at 1.39 to 1.40 Å.", "r²SCAN": 0.46, "HSE06": 0.49, "PBEsol": 0.36}, {"member": "B_Si–H_i(0)", "note": "The B has 3 O at 1.39 to 1.41 Å.", "r²SCAN": 0.47, "HSE06": 0.52, "PBEsol": 0.37}, {"member": "B_Si–La_Hf(0)", "note": "The B has 4 O at 1.38 to 1.58 Å.", "r²SCAN": 1.13, "HSE06": 1.2, "PBEsol": 0.96}, {"member": "B_Si–P_Si(0)", "note": "The B has 4 O at 1.50 to 1.51 Å.", "r²SCAN": 0.29, "HSE06": 0.29, "PBEsol": 0.28}, {"member": "B_Si–Si_Hf(-1)", "note": "The B has 4 O at 1.45 to 1.57 Å.", "r²SCAN": 0.38, "HSE06": 0.39, "PBEsol": 0.34}, {"member": "B_Si–Ti_Hf(-1)", "note": "The B has 4 O at 1.48 to 1.52 Å.", "r²SCAN": 0.11, "HSE06": 0.13, "PBEsol": 0.09}, {"member": "B_Si–Y_Hf(0)", "note": "The B has 4 O at 1.38 to 1.54 Å.", "r²SCAN": 1.09, "HSE06": 1.16, "PBEsol": 0.94}, {"member": "B_Si–v_O(+1)", "note": "The B has 3 O at 1.38 to 1.39 Å.", "r²SCAN": 0.63, "HSE06": 0.66, "PBEsol": 0.53}], "agreement": {"margin": 0.1, "all methods": {"on_each_member's_sign": {"agree": 7, "disagree": 0, "too_close_to_tell": 1}, "on_each_pair's_order": {"agree": 21, "disagree": 0, "too_close_to_tell": 7}}, "HSE06 against r²SCAN": {"on_each_member's_sign": {"agree": 8, "disagree": 0}, "on_each_pair's_order": {"agree": 23, "disagree": 0, "too_close_to_tell": 5}, "mean_difference": 0.035, "mean_absolute_difference_as_percent_of_the_mean_size": 6.1, "mean_absolute_difference_in_changes_between_members_as_percent_of_their_mean_size": 7.4}, "PBEsol against r²SCAN": {"on_each_member's_sign": {"agree": 7, "disagree": 0, "too_close_to_tell": 1}, "on_each_pair's_order": {"agree": 21, "disagree": 0, "too_close_to_tell": 7}, "mean_difference": -0.0862, "mean_absolute_difference_as_percent_of_the_mean_size": 15.1, "mean_absolute_difference_in_changes_between_members_as_percent_of_their_mean_size": 16.4}}}]}